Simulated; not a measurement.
{"title": "Diffusion of Na through HfB₂, as an interstitial", "series": ["Guests in HfB₂, between the sites", "Na in conducting borides, oxides and phosphides, between the sites"], "method": "Plane-wave PAW DFT in our DFT code, in a neutral periodic cell of the ideal crystal, of fixed size, at 0 K, with no zero-point energy or spin–orbit coupling. The learned potential PET-OMat-S 1.0 proposed starting structures, and gives none of the values. r²SCAN relaxed them with quicker settings: a 2×2×2 k-mesh, a smearing of 0.2 eV, coarser grids, larger cores for a host's late metals, and plane waves that fade out around 390 eV. r²SCAN's energies are single points at those structures, on a 5×5×5 mesh (interpolated from a coarser one) with that cutoff at 390 eV and a search for lower electronic and magnetic states, and are extrapolated from a smearing of 0.1 eV to none. PBEsol, RPBE and optB86b-vdW gave single points on the coarse mesh, with spin only where r²SCAN has moments and with those structures stretched to each one's own lattice, and take r²SCAN's correction for the mesh.", "search": "The potential found 8 forms and tried 23 paths between them. r²SCAN then made 12 relaxations, screened the saddles that could matter by single points, and made 2 climbing-image elastic bands, from bent starts. No saddle's vibrations were calculated. The search lets the guest push out a host atom that stays near, but adds no other defect to the ideal crystal. This is diffusion through the perfect lattice, while in a real film grain boundaries are often much faster.", "definitions": "The migration barrier is the highest saddle of the lowest path found on which the guest can travel without end, over the defect's lowest form. The highest saddle over the guest's own element is the solution energy plus the barrier. The guest comes from body-centred cubic Na. A relaxation volume is by how much the defect would swell the crystal at a fixed shape (which the bulk modulus also assumes), and directions are on the conventional cell's three axes.", "known_errors": "Interstitials' barriers in compounds haven't been checked against measurements. In tests, a final mesh 1.6 times as dense moved 9 barriers by 0.01 eV on average (0.4% of their size, and 0.03 eV at most), and 21 vacancies' formation energies by 0.03 eV on average (1.4% of their size, and 0.13 eV at most). Cells of twice the size moved 14 barriers by 0.09 eV on average (3.0% of their size, and 0.39 eV at most), and 12 vacancies' formation energies by 0.07 eV on average (2.3% of their size, and 0.29 eV at most). VASP in our DFT code's place moved 7 barriers by 0.01 eV on average (0.3% of their size, and 0.02 eV at most), and 4 vacancies' formation energies by 0.01 eV on average (0.3% of their size, and 0.02 eV at most). The search can miss a lower path or form. Of 53 routes that a test searched again, twice as hard and with other potentials, 4 ended with a saddle or a resting form over 0.1 eV lower, and 2 with one that much higher, by up to 23% of the barrier. ", "host": {"name": "HfB₂", "structure": "AlB₂ type", "space_group": "P6/mmm (191)", "r²SCAN lattice constants, Å": [3.137, 3.137, 3.479], "r²SCAN bulk modulus, GPa": 258, "supercell": "192 sites, at least 12.55 Å from their images", "formation energy, eV per atom": {"r²SCAN": -1.07, "PBEsol": -1.08, "RPBE": -0.98, "optB86b-vdW": -1.04}, "r²SCAN mean Bader charges, e": {"Hf": 1.7, "B": -0.85}, "r²SCAN chemical potentials, in eV from the pure elements'": {"Hf-rich": {"Hf": 0.0, "B": -1.6}, "B-rich": {"Hf": -3.21, "B": 0.0}}}, "values": {"migration barrier, eV": {"r²SCAN": 0.78, "PBEsol": 0.74, "RPBE": 0.69, "optB86b-vdW": 0.73}, "solution energy, eV": {"r²SCAN": 12.58, "PBEsol": 12.56, "RPBE": 12.68, "optB86b-vdW": 12.37}, "highest saddle over the guest's own element, eV": {"r²SCAN": 13.36, "PBEsol": 13.3, "RPBE": 13.37, "optB86b-vdW": 13.1}, "directions": "That barrier is for travel within the (0 0 1) plane or any equivalent.", "migration barrier in all three dimensions, eV": {"r²SCAN": 2.19, "PBEsol": 2.22, "RPBE": 1.93, "optB86b-vdW": 2.1}, "agreement": "r²SCAN, PBEsol, RPBE and optB86b-vdW put the migration barrier from 0.69 to 0.78 eV, a spread of 12% of r²SCAN's value."}, "rates": {"about": "Each is log₁₀ of a rate in s⁻¹, as ν exp(−E/kT) with that functional's energy. ν is 7.1 THz, the frequency in a sine-shaped well of the limiting hop's r²SCAN height, length and mass. That leaves out the entropy and the number of equivalent hops, which can add two or more decades, and an error of 0.1 eV is 0.75 decades at 400 °C.", "one interstitial's passages over the highest saddle": {"100 °C": {"r²SCAN": 2.4, "PBEsol": 2.9, "RPBE": 3.5, "optB86b-vdW": 3.0}, "400 °C": {"r²SCAN": 7.0, "PBEsol": 7.3, "RPBE": 7.7, "optB86b-vdW": 7.4}, "800 °C": {"r²SCAN": 9.2, "PBEsol": 9.4, "RPBE": 9.6, "optB86b-vdW": 9.4}}}, "the lowest form, in r²SCAN": {"form": "The guest lies off the sites, 1.74 Å from the nearest.", "guest's nearest atoms' distances, Å": {"B": [2.04, 2.04, 2.51, 2.51, 2.51, 2.51, 2.52, 2.52], "Hf": [2.14, 2.14, 2.15]}, "guest's Bader charge, e": 0.66, "guest's Bader volume, Å³": 4.9, "guest's moment, μB": 0.0, "relaxation volume, Å³": 16.9, "atoms around the guest (x y z from it, Å)": "B 0.01 0.00 2.04; B 0.01 0.00 -2.04; Hf -1.85 -1.07 0.00; Hf 0.01 2.14 0.00; Hf 1.86 -1.07 0.00; B -1.55 0.90 1.75; B 0.01 -1.80 1.75; B -1.55 0.90 -1.75; B 0.01 -1.80 -1.75; B 1.57 0.90 1.75; B 1.57 0.90 -1.75"}, "the highest saddle, in r²SCAN": {"on a hop in which": "the guest moves 1.8 Å", "guest's nearest atoms' distances, Å": {"Hf": [2.04, 2.04], "B": [2.15, 2.15, 2.15, 2.15]}, "guest's Bader charge, e": 0.66, "guest's Bader volume, Å³": 4.9, "guest's moment, μB": 0.0, "relaxation volume, Å³": 18.3, "atoms around the guest (x y z from it, Å)": "Hf -2.04 0.00 0.00; Hf 2.04 0.00 0.00; B 0.00 0.94 -1.93; B 0.00 -0.94 -1.93; B 0.00 -0.94 1.93; B 0.00 0.94 1.93; Hf 0.00 2.73 0.00; Hf 0.00 -2.73 0.00; B -1.58 1.80 -1.75; B 1.58 1.80 -1.75; B -1.58 -1.80 -1.75; B 1.58 -1.80 -1.75; B 1.58 1.80 1.75; B -1.58 1.80 1.75; B -1.58 -1.80 1.75; B 1.58 -1.80 1.75"}, "path": {"about": "Energies here are r²SCAN's with the quicker settings, over form A, which is the lowest with the final ones. These hops can be repeated without end, and each round advances the guest by 1.57 Å along [0 1 0] on average.", "forms": {"A": {"energy, eV": 0.0, "form": "The guest lies off the sites, 1.74 Å from the nearest."}}, "hops": [{"from": "A", "to": "A", "in which": "the guest moves 1.8 Å", "top, eV": 0.79}]}, "run_times": ["r²SCAN relaxation of the perfect supercell, in our DFT code (192 atoms): 156 s on 16 vCPUs (AMD EPYC).", "r²SCAN single points at the full cutoff, on the fine mesh with a search for lower electronic states, and on the coarse mesh, in our DFT code (192 atoms): 618 s on 32 vCPUs (AMD EPYC).", "single points in PBEsol, RPBE, optB86b-vdW, in our DFT code (192 atoms): 311 s on 8 vCPUs (AMD EPYC).", "relaxations of a reference crystal or molecule in each functional, in our DFT code, 8 runs (2 to 36 atoms): 8 to 49 s each on 8 vCPUs (AMD EPYC).", "a search for forms and paths with the learned potential PET-OMat-S 1.0, which only proposes structures (193 atoms): 1,063 s on 8 vCPUs (AMD EPYC).", "a stretch of the search for the lowest path, which is many r²SCAN relaxations and elastic bands, in our DFT code (193 atoms): 123 s on one H100.", "r²SCAN single points at the full cutoff, on the fine mesh with a search for lower electronic states, and on the coarse mesh, in our DFT code, 3 runs (193 atoms): 43 to 50 s each on one H100.", "single points in PBEsol, RPBE, optB86b-vdW, in our DFT code (193 atoms): 23 s on one H100."]}